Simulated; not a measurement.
{"series": "Wet etching by OH⁻, with 3 further water molecules: Si(OH)–OSiH₃, with OSiH₃ or NHSiH₃ on the centre", "what_changes": "the number of NHSiH₃ groups on the centre", "about": "These values are gathered from the members' own records, and the series may have further members that aren't given here. A pair of members is compared in the methods that have both. The methods disagree on it if two put it in opposite orders, each by more than any stated margin, and it's otherwise too close to tell if one is within that margin. Signs are counted likewise. A percentage is null where the mean size is within the margin. Agreement between methods doesn't show that they're right.", "quantities": [{"quantity": "the free-energy barrier at 25 °C, in kJ/mol, as the largest rise from the separate reactants, their complex or an intermediate", "methods_and_checks": ["Each cluster is a free molecule, whose name gives the bond that breaks after a dash, or as atoms 1 and 2 of its SMILES, and one step's rate isn't a film's etch rate. The functionals' values are def2-TZVPD single points by PySCF 2.15.1, in SMD water unless another continuum is named, on B3LYP-D4's structures, which a learned potential proposed, and with B3LYP-D4's vibrations. Any CCSD(T) is Psi4 1.11's DLPNO, with MP2's correction to the basis limit and ωB97M-V's solvation. The separate reactants are the cluster alone, and the etchant with its waters, each at 1 mol/L but for water, which is pure. Every method's barrier is along the path whose top is the lowest found by ωB97M-V, though it may start from a minimum beside that path, and every method's highest free energy is on that same path, which needn't be the lowest by the other methods. These calculations missed their check against measurements. ωB97M-V's barriers are 13 kJ/mol (17%) off on average for molecules in water, and order 49 of 53 clearly different pairs rightly, but its differences are about as far off as the measured ones are large. Against films' etch rates it's 27 kJ/mol (30%) off for Si, Ge and their compounds, and 44 (54%) too low for metals' oxides. It orders only 24 of 35 clear pairs of films rightly, and wrongly makes nitride faster than silica in dilute HF, and Ge slower than Si in H₂O₂.", "Water's own path also runs in such a bath, so a barrier above water's doesn't mean that this etchant slows the step."], "members": [{"member": "Si(OSiH₃)₂(OH)–OSiH₃", "note": "Associative.", "ωB97M-V": 71.8, "PBE0-D3(BJ)": 75.4, "r²SCAN-D4": 68.4, "LC-ωPBE-D3(BJ)": 73.8, "CCSD(T)": 80.3, "ωB97M-V in C-PCM": 63.9}, {"member": "Si(NHSiH₃)(OSiH₃)(OH)–OSiH₃", "note": "Associative.", "ωB97M-V": 45.3, "PBE0-D3(BJ)": 52.6, "r²SCAN-D4": 46.2, "LC-ωPBE-D3(BJ)": 49.9, "ωB97M-V in C-PCM": 43.7}, {"member": "Si(NHSiH₃)₂(OH)–OSiH₃", "note": "Associative.", "ωB97M-V": 38.9, "PBE0-D3(BJ)": 44.6, "r²SCAN-D4": 38.6, "LC-ωPBE-D3(BJ)": 45.8, "ωB97M-V in C-PCM": 36.1}], "agreement": {"margin": 4.0, "all methods": {"on_each_member's_sign": {"agree": 3, "disagree": 0}, "on_each_pair's_order": {"agree": 3, "disagree": 0}}, "PBE0-D3(BJ) against ωB97M-V": {"on_each_member's_sign": {"agree": 3, "disagree": 0}, "on_each_pair's_order": {"agree": 3, "disagree": 0}, "mean_difference": 5.53, "mean_absolute_difference_as_percent_of_the_mean_size": 10.6, "mean_absolute_difference_in_changes_between_members_as_percent_of_their_mean_size": 11.2}, "r²SCAN-D4 against ωB97M-V": {"on_each_member's_sign": {"agree": 3, "disagree": 0}, "on_each_pair's_order": {"agree": 3, "disagree": 0}, "mean_difference": -0.933, "mean_absolute_difference_as_percent_of_the_mean_size": 2.9, "mean_absolute_difference_in_changes_between_members_as_percent_of_their_mean_size": 13.1}, "LC-ωPBE-D3(BJ) against ωB97M-V": {"on_each_member's_sign": {"agree": 3, "disagree": 0}, "on_each_pair's_order": {"agree": 3, "disagree": 0}, "mean_difference": 4.5, "mean_absolute_difference_as_percent_of_the_mean_size": 8.7, "mean_absolute_difference_in_changes_between_members_as_percent_of_their_mean_size": 14.9}, "ωB97M-V in C-PCM against ωB97M-V": {"on_each_member's_sign": {"agree": 3, "disagree": 0}, "on_each_pair's_order": {"agree": 3, "disagree": 0}, "mean_difference": -4.1, "mean_absolute_difference_as_percent_of_the_mean_size": 7.9, "mean_absolute_difference_in_changes_between_members_as_percent_of_their_mean_size": 19.1}}}, {"quantity": "the path's highest free energy above the separate reactants at 25 °C, in kJ/mol", "methods_and_checks": ["Each cluster is a free molecule, whose name gives the bond that breaks after a dash, or as atoms 1 and 2 of its SMILES, and one step's rate isn't a film's etch rate. The functionals' values are def2-TZVPD single points by PySCF 2.15.1, in SMD water unless another continuum is named, on B3LYP-D4's structures, which a learned potential proposed, and with B3LYP-D4's vibrations. Any CCSD(T) is Psi4 1.11's DLPNO, with MP2's correction to the basis limit and ωB97M-V's solvation. The separate reactants are the cluster alone, and the etchant with its waters, each at 1 mol/L but for water, which is pure. Every method's barrier is along the path whose top is the lowest found by ωB97M-V, though it may start from a minimum beside that path, and every method's highest free energy is on that same path, which needn't be the lowest by the other methods. These calculations missed their check against measurements. ωB97M-V's barriers are 13 kJ/mol (17%) off on average for molecules in water, and order 49 of 53 clearly different pairs rightly, but its differences are about as far off as the measured ones are large. Against films' etch rates it's 27 kJ/mol (30%) off for Si, Ge and their compounds, and 44 (54%) too low for metals' oxides. It orders only 24 of 35 clear pairs of films rightly, and wrongly makes nitride faster than silica in dilute HF, and Ge slower than Si in H₂O₂.", "Water's own path also runs in such a bath, so a barrier above water's doesn't mean that this etchant slows the step."], "members": [{"member": "Si(OSiH₃)₂(OH)–OSiH₃", "PBE0-D3(BJ)": 51.6, "r²SCAN-D4": 41.7, "LC-ωPBE-D3(BJ)": 54.1, "CCSD(T)": 57.3, "ωB97M-V in C-PCM": 40.8}, {"member": "Si(NHSiH₃)(OSiH₃)(OH)–OSiH₃", "ωB97M-V": 35.3, "PBE0-D3(BJ)": 42.7, "r²SCAN-D4": 32.7, "LC-ωPBE-D3(BJ)": 44.4, "ωB97M-V in C-PCM": 33.6}, {"member": "Si(NHSiH₃)₂(OH)–OSiH₃", "ωB97M-V": 38.2, "PBE0-D3(BJ)": 43.3, "r²SCAN-D4": 34.2, "LC-ωPBE-D3(BJ)": 45.8, "ωB97M-V in C-PCM": 34.2}]}]}